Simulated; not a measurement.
{"capacitor": "A film of polar (Pca2₁) Hf₀.₅Zr₀.₅O₂ (001), 8 cation planes thick, at the polar bulk's lattice, between Mo(110) electrodes, polarised upwards, with one added O atom in the top electrode", "model": "It's a periodic stack at 0 K, which starts as one domain with abrupt, coherent interfaces, though the search may move their outermost anions. One slab of the electrode joins the film's top to the next image's bottom, which shorts the capacitor. The cell's area is 79.2 Å², each plane has 6 of the film's cations, and the electrodes are strained onto it. The alloy is one ordered arrangement, with the same composition in every layer, so its gap can differ from a random alloy's. Unless a change is named, the film starts stoichiometric, with each face ending in half of a plane of O, one for each outermost cation. Polarisation is counted from the cubic fluorite's, with every O kept between its two planes of cations.", "method": "Plane-wave PAW DFT in VASP 6.6.1 at 520 eV, with 2 irreducible k-points, Gaussian smearing of 0.15 eV and no spin. For each face the learned potential PET-MAD proposed structures, from a basin-hopping search of the registry and the outermost atoms' places, at one orientation of the electrode. Where it found several low ones, they were ranked by three DFT steps each, in a film of 6 cation planes whose middle was held as in the bulk. The whole stack's atoms and its third cell vector were then relaxed in r²SCAN+rVV10, with PET-MAD proposing the steps. Every other method is a single point on that structure. In that relaxed stack PET-MAD tried 24 places for the atom. After three DFT steps its best starts had 0.00 eV and 0.60 eV over the one that was relaxed in r²SCAN+rVV10, as a neutral cell. The defect repeats every 79 Å² (1.3×10¹⁴ cm⁻²), with its nearest image 5.2 Å away. A defect can trade electrons with the electrodes, and a charged one is then a sheet of charge, which can cost more than a dilute one would. The O comes from O₂ at 0 K, with no zero-point energy or correction of the molecule's binding. Where atoms took each other's sites, the defect is given where it ended. The bands' shifts are those of the electrostatic potential at the cations. A barrier is the distance from the Fermi level to the film's band edge, extrapolated to its outermost cations along the straight line of the electrostatic potential at its middle's atoms, whose slope is the field. In a polar (001) fluorite that line is fitted with a tail from each face, which falls to 31% a plane, so its field is the one that the middle would have without the faces' distortions. r²SCAN+rVV10's edges are those of a crystal that repeats the film's middle, on a Γ-centred mesh and without spin–orbit coupling. A layer's offset is null where it lacks a fifth or more of the bulk's anions.", "known_errors": "These energies have no measured values to be checked against. Faces of nearly the same energy can have very different barriers, and the search can miss a lower one. Between HfO₂, Hf₀.₅Zr₀.₅O₂ and ZrO₂ on one electrode, beyond the usual shift between those films, 30% of the barriers differed by over 0.25 eV (14% of their mean), and the worst by 2.5 eV, which can reverse the change on switching. So such a difference may come from the face that was found, and not from the film or electrode.", "numerical_checks": "The relaxation took 6 DFT points, and left a largest force of 0.045 eV/Å. A single point with spin ended with no moment over 0.05 µB.", "the_film's_bulk": {"lattice": "stress-free", "atoms_in_its_cell": 12, "that_cell's_r²SCAN+rVV10_edges_A": [5.245, 5.035, 5.057], "angles_deg": [90.0, 90.0, 90.0], "gaps_eV": {"r²SCAN+rVV10": 4.59, "PBEsol": 4.03, "LDA": 3.97, "RPBE": 4.14, "TASK": 5.33, "HSE06": 5.75}, "the_polar_phase's_r²SCAN+rVV10_polarisation_across_the_film_uC_per_cm2": 54.7, "its_PBEsol_optical_permittivity": 5.22}, "the_electrodes": {"crystal": "bcc Mo", "face": "Mo(110)", "r²SCAN+rVV10_bulk_a_b_c_A": [3.14, 3.14, 3.14], "principal_strains_to_fit_the_film_percent": [2.6, 0.7], "atomic_planes": 5, "atoms_in_its_first_plane": {"Mo": 11}}, "energy_to_make_it_eV": {"r²SCAN+rVV10": -2.08, "PBEsol": -2.02, "LDA": -2.66, "RPBE": -1.09, "the_methods_agree_in_sign": "yes", "PBEsol_on_a_finer_k-mesh": -2.09}, "without_the_defect": {"outcome": "It stays polar, with 98% of the bulk's polarisation across its middle.", "r²SCAN+rVV10_barriers_at_the_bottom_and_top_eV": {"for_electrons": [1.57, 1.49], "for_holes": [3.03, 3.11]}, "r²SCAN+rVV10_upward_field_MV_per_cm": -0.4}, "r²SCAN+rVV10_surroundings": {"the_moved_or_added_atom": {"height_above_the_bottom_cation_plane_A": 21.2, "its_nearest_atoms_A": "Mo 1.99; Mo 2.04; Mo 2.07; Mo 2.21; Mo 2.22; Mo 2.77", "Bader_charge_e": -1.14, "depth_past_the_electrode's_first_plane_of_metal_A": 1.05}, "electrons_that_the_electrode's_own_atoms_gain_at_the_bottom_and_top_by_Bader": [-0.02, -1.17], "cation_planes_from_the_bottom": {"height_A": [0.0, 2.5, 5.04, 7.57, 10.1, 12.62, 15.14, 17.6], "cations'_offset_above_their_layer's_anions_A": [null, 0.27, 0.28, 0.29, 0.29, 0.29, 0.29, null], "that_offset_in_the_bulk_A": [0.29, 0.29, 0.29, 0.29, 0.29, 0.29, 0.29, 0.29], "states_at_the_Fermi_level_per_eV_and_cation": [0.091, 0.0054, 0.00028, 2.5e-05, 5.6e-05, 0.00066, 0.0079, 0.16], "cations'_mean_Bader_charge_e": [2.45, 2.67, 2.67, 2.67, 2.67, 2.67, 2.66, 2.25], "that_offset_without_the_defect_A": [null, 0.27, 0.28, 0.28, 0.29, 0.29, 0.28, null], "the_defect's_shift_of_the_bands_against_the_Fermi_level_eV": [-0.01, 0.0, 0.01, 0.02, 0.02, 0.01, -0.03, -0.07]}}, "r²SCAN+rVV10_structure": {"formula": "O97Hf24Zr24Mo55", "cell_A": [[5.245, 0.0, 0.0], [0.005, 15.105, 0.0], [1.615, 2.597, 31.684]], "only_these_atoms_are_printed": "those within 4.5 Å of the defect", "atoms_x_y_z_A": "Hf 0.17 2.63 17.56; O 4.71 0.72 17.66; O 2.12 1.97 17.77; O 1.03 14.08 18.79; Mo 4.89 0.38 19.67; Mo 2.33 2.38 19.86; Mo 2.69 14.45 20.21; Mo 1.65 4.92 20.22; Mo 4.44 3.38 20.23; Mo 0.18 12.98 20.39; O 0.04 1.58 21.20; Mo 3.54 1.38 22.30; Mo 1.19 0.06 22.33; Mo 0.32 5.58 22.36; Mo 4.09 13.73 22.39; Mo 3.18 4.22 22.40; Mo 0.92 2.92 22.46; Mo 2.23 2.13 24.52; Mo 5.05 0.76 24.53; Mo 4.60 3.50 24.55"}, "run_times": ["r²SCAN+rVV10 relaxation of the film's bulk crystal in VASP (12 atoms): 974 s on 32 vCPUs (AMD EPYC).", "r²SCAN+rVV10, PBEsol, LDA, RPBE, TASK band edges of the film's bulk crystal in VASP (12 atoms): 110 s on 32 vCPUs (AMD EPYC).", "HSE06 band edges of the film's bulk crystal in VASP (12 atoms): 2,856 s on 32 vCPUs (AMD EPYC).", "r²SCAN+rVV10 Berry phases and PBEsol optical permittivity of the film's bulk crystal in VASP (12 atoms): 1,084 s on 32 vCPUs (AMD EPYC).", "r²SCAN+rVV10 relaxation of an electrode's bulk crystal in VASP (2 atoms): 164 s on 16 vCPUs (AMD EPYC).", "r²SCAN+rVV10 relaxation and single points of a molecule in VASP (2 atoms): 313 s on 16 vCPUs (AMD EPYC).", "search for an interface's structure with the learned potential PET-MAD, 2 runs (127 atoms): 973 to 1,125 s each on 32 vCPUs (AMD EPYC).", "first relaxation of a capacitor with the learned potential PET-MAD, 8 runs (163 to 199 atoms): 22 to 30 s each on 8 vCPUs (AMD EPYC).", "r²SCAN+rVV10 relaxation of a capacitor in VASP, with steps from PET-MAD, 11 runs (163 to 200 atoms): 1,521 to 5,478 s each on 32 vCPUs (AMD EPYC, Intel Xeon).", "search for a defect's site with the learned potential PET-MAD (199 atoms): 99 s on 32 vCPUs (Intel Xeon).", "r²SCAN+rVV10 single point of a capacitor in VASP, with Bader charges by critic2, 2 runs (199 to 200 atoms): 2,092 to 2,323 s each on 32 vCPUs (AMD EPYC, Intel Xeon).", "PBEsol, LDA, RPBE single points of a capacitor in VASP, 2 runs (199 to 200 atoms): 1,553 to 2,089 s each on 32 vCPUs (AMD EPYC, Intel Xeon).", "PBEsol single point of a capacitor in VASP, 2 runs (199 to 200 atoms): 1,332 to 6,117 s each on 32 vCPUs (AMD EPYC, Intel Xeon).", "r²SCAN+rVV10 single point of a capacitor with spin in VASP, 2 runs (199 to 200 atoms): 4,545 to 5,187 s each on 32 vCPUs (AMD EPYC, Intel Xeon).", "TASK single point of a capacitor in VASP (199 atoms): 3,344 s on 32 vCPUs (AMD EPYC).", "r²SCAN+rVV10 band edges and Berry phase of a crystal that repeats the film's middle in VASP (12 atoms): 83 s on 32 vCPUs (AMD EPYC)."]}